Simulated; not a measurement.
{"material": "P6/mmm LaZn₅(10-10) on P-62m CaAgAs(10-10)", "family": "metals on semiconductors and insulators", "design": {"substrate": "CaAgAs", "film": "LaZn5", "fit": 1}, "method": "One abrupt interface between two stoichiometric slabs in vacuum, at 0 K, with the film strained to the substrate. Indices are on the axes of each space group's standard setting. Each crystal was relaxed beforehand in r²SCAN+rVV10 in VASP. The learned potential PET-MAD ranked its faces and endings, and with D3 chose the arrangement, and but for magnetic metals and some other magnets set the film's thinning and inner displacements and each slab's far face, which DFT holds as they are. r²SCAN+rVV10 in our DFT code (PAW, 480 eV, dipole correction) relaxed up to 6 Å on each side of the interface, and the same atoms of each slab alone, for up to three pairs of endings. The values are those of the pair with the highest work of separation less the cost of its two cuts, which is the potential's less what the bare slabs gain in DFT. That pair's bare film is then compared, by its shape, with a table, made once beforehand, of the substrates that this library's calculations relaxed for the same cut of its face. Here the most like of them lies clearly above the lowest in a cell that tiles this one, of those with no more paired anions. So the film is also started from that lowest slab, strained to fit, and relaxed and run in the same way as the search's. It ends 0.11 J/m² lower, so the work of separation, the film's bare levels and the dipole are that film's. Band edges are those of the unstrained bulk crystals in HSE06, plus any spin–orbit shift, lined up by the atoms' potentials in each slab's middle, and followed to the interface along any field there. The spin–orbit shifts of CaAgAs are HSE06's own, on that build. They're how far the whole zone's edges move, against the mean potential, when the coupling is turned on.", "check_against_measurements": {"summary": "The barriers were compared with published measurements on 249 pairs, whatever face was measured and with a pair's two barriers related by its measured gap, and were 0.45 eV off for electrons and 0.53 for holes (root mean square), with the largest misses on wide gaps. Their differences between two substrates under one metal beat predicting none, though for electrons only narrowly without the gaps of over 5 eV, but those between two metals on one substrate didn't: they were 0.44 eV off against 0.38, though 70% of those measured at 0.2 eV or more had the right sign. The works were compared with those of 62 pairs, mostly from liquid drops on ceramics or glass and then raised by 28% (the median by which the solid metals' calculated surface energies exceed their liquids' measured surface tensions), and were 0.76 J/m² too high on average, most of all on nitrides, SiC and diamond, and their differences were worse than predicting none (1.04 against 0.54 J/m²). The dipole is unchecked. Where two metals' barriers were calculated to differ by 0.65 eV or more, the measured difference was typically a third of that, so a ranking of metals is the calculation's, and may not hold in real contacts. The 25 electron barriers that were calculated at 0.6 eV or less, with 1.5 eV or more for holes, were 0.5 eV too low on average. About a fifth of the library was added after this comparison: most of its magnets, ordered alloys and semimetals, every crystal of over 24 atoms, and those with Pr, Nd or a noble gas. Eleven electron barriers with those metals, seven of them Cr's, were then 0.77 eV off, or 0.43 without Cr on BN, which was 2.2 eV too low. Three more were stopped unfinished.", "properties": {"electron barrier": {"bar": "missed, with an error in a change of substrate of 0.63 eV, against a bar of 0.40 and 1.31 for predicting no change", "least_change_taken_as_resolved": "0.65 eV"}, "hole barrier": {"bar": "missed, with an error in a change of substrate of 0.80 eV, against a bar of 0.40 and 1.71 for predicting no change", "least_change_taken_as_resolved": "0.8 eV"}}, "failed": {"a barrier's change between two metals on one substrate": "an error of 0.44 eV, against a bar of 0.40 and 0.38 for predicting no change", "work of separation": "an error in a change of 1.04 J/m², against a bar of 0.45 and 0.54 for predicting no change"}}, "known_limit": "Against measurements of liquid metals on crystals with a gap, this method's works of separation did worse than predicting no change. They are those of ideal, clean faces, and can be many times the measured ones, above all on diamond, SiC and nitrides.", "warnings": ["Nothing tests how far the two crystals would react in time, or whether this interface could be grown. Other faces, endings or oxygen contents can give very different values."], "caution": "Some of these results are doubtful; see the notes after them.", "substrate": {"formula": "CaAgAs", "space_group": "P-62m", "lattice_lengths_A": [7.18, 7.18, 4.264], "face": "(10-10)", "cells_in_the_ending": 1, "outer_planes_before_relaxing": "Ag, As at 0.5 Å, Ca at 1.0 Å, Ca at 2.1 Å", "on_the_relaxed_bare_face": "each element's outermost atom lies at a depth of 0.0 Å for Ag, 0.3 Å for As and 0.6 Å for Ca", "hse06_gap_eV": 0.06, "r2scan_rvv10_gap_without_spin_orbit_coupling_eV": 0.1, "spin_orbit_coupling_included": true, "bare_ionisation_energy_eV": 3.73, "bare_electron_affinity_eV": 3.67}, "film": {"formula": "LaZn5", "space_group": "P6/mmm", "lattice_lengths_A": [5.41, 5.41, 4.183], "face": "(10-10)", "cells_in_the_ending": 1, "outer_planes_before_relaxing": "Zn, LaZn at 1.6 Å", "on_the_relaxed_bare_face": "each element's outermost atom lies at a depth of 0.0 Å for Zn and 0.4 Å for La", "note": "The lattice lengths are the unstrained crystal's, and the bare levels the strained film's.", "bare_work_function_eV": 3.9}, "fit": "4 cells of LaZn₅(10-10) on 3 of CaAgAs(10-10), with [0001] along [0001], in 91.9 Å² and 180 atoms; the film is strained by +1.9% and −0.4% in the plane and −0.6% along its normal", "values": {"electron_barrier_eV": -0.09, "hole_barrier_eV": 0.15, "work_of_separation_J_per_m2": 2.05, "shortest_distance_across_A": 2.47, "interface_dipole_eV": 0.32}, "standard_errors": {"electron_barrier_eV": 0.2, "hole_barrier_eV": 0.2, "work_of_separation_J_per_m2": 0.08, "shortest_distance_across_A": 0.01, "interface_dipole_eV": 0.49}, "definitions": {"electron_barrier_eV": "The substrate's conduction edge less the Fermi level.", "hole_barrier_eV": "The Fermi level less the substrate's valence edge.", "work_of_separation_J_per_m2": "The energy to part the interface into two relaxed slabs, with the film still strained.", "shortest_distance_across_A": "The shortest distance between an atom of the substrate and one of the film.", "interface_dipole_eV": "How far joining raises the film's levels against the substrate's, from where a common vacuum level puts them.", "standard_errors": "Rough allowances for tied endings or joined cells, a field in a slab, charge in r²SCAN's bands or a semimetal's gap on the k-mesh. They aren't statistical, and leave out the method's own error."}, "search": ["the learned potential PET-MAD, with D3's dispersion, relaxed 72 placings of 9 pairs of endings, and has a work of separation of 2.31 J/m² for this one, against its own bare slabs", "CaAgAs ends, before relaxing and in one cell of its face, in Ag, As at 0.5 Å, Ca at 1.0 Å, Ca at 2.1 Å", "LaZn₅ ends, before relaxing and in one cell of its face, in Zn, LaZn at 1.6 Å"], "other_endings": ["with LaZn₅ ending in Zn, Zn₂ at 0.8 Å, Zn at 1.6 Å, the search's own cells rank 0.10 J/m² behind in the same DFT, and that pair was taken no further", "with LaZn₅ ending in LaZn, Zn at 1.6 Å, Zn₂ at 2.3 Å, the search's own cells rank 0.15 J/m² behind in the same DFT, and that pair was taken no further", "another pair of endings ties with the first, in this ranking or in the potential's alone, so its values could have come first"], "bonding": "shortest distance across 2.47 Å (Zn–As, the film's atom first); contacts within 1.17 times their covalent radii and 0.7 Å of both atoms' shortest: Zn–As 1.1 per nm² at 2.47 Å, Zn–Ag 10.9 per nm² at 2.54–2.94 Å, Zn–Ca 5.4 per nm² at 2.94–3.17 Å, La–As 4.4 per nm² at 3.14–3.23 Å, La–Ca 2.2 per nm² at 3.64–3.78 Å", "structure": {"cell_A": [[4.264, 0.0, 0.0], [0.0, 21.541, 0.0], [0.0, 0.0, 50.4]], "symbols": "Ca Ag As Ag As Ca Ca As Ag Ca Ag As Ag As Ca Ca As Ag Ca Ag As Ag As Ca Ca As Ag Ca Ag As Ag As Ca Ca As Ag Ca Ag As Ag As Ca Ca As Ag Ca Ag As Ag As Ca Ca As Ag Ca Ag As Ag As Ca Ca As Ag Ca Ag As Ag As Ca Ca As Ag Ca Ag As Ag As Ca Ca As Ag Ca Ag As Ag As Ca Ca As Ag Ca Ag As Ag As Ca Ca As Ag Ca Ag As Ag As Ca Ca As Ag Zn Zn Zn La Zn Zn Zn Zn Zn La Zn Zn Zn Zn Zn La Zn Zn Zn Zn Zn La Zn Zn Zn Zn Zn La Zn Zn Zn Zn Zn La Zn Zn Zn Zn Zn La Zn Zn Zn Zn Zn La Zn Zn Zn Zn Zn La Zn Zn Zn Zn Zn La Zn Zn Zn Zn Zn La Zn Zn Zn Zn Zn La Zn Zn", "substrate_atoms": 108, "positions_from_the_learned_potential_A": [[4.26, 2.9, 6.77], [2.13, 5.59, 6.94], [0.0, 7.19, 6.69], [2.13, 0.9, 8.23], [2.13, 3.57, 8.69], [4.26, 5.73, 9.29], [4.26, 2.07, 10.33], [2.13, 7.18, 10.85], [2.13, 4.49, 11.34], [0.0, 6.56, 12.89], [2.13, 1.8, 12.89], [0.0, 3.59, 12.89], [2.13, 4.49, 14.44], [2.13, 0.0, 14.96], [0.0, 2.1, 15.46], [0.0, 5.69, 16.54], [2.13, 3.59, 17.04], [2.13, 0.9, 17.56], [0.0, 2.97, 19.11], [2.13, 5.39, 19.11], [0.0, 7.18, 19.11], [2.13, 0.9, 20.66], [2.13, 3.59, 21.18], [0.0, 5.69, 21.68], [0.0, 2.1, 22.75], [2.13, 7.18, 23.25], [2.13, 4.49, 23.78], [0.0, 6.59, 25.27], [2.13, 1.79, 25.28], [0.0, 3.59, 25.31], [2.13, 4.44, 26.77], [2.13, 21.47, 27.32], [0.0, 1.97, 27.81], [0.01, 5.64, 28.74], [2.14, 3.39, 29.31], [2.14, 0.58, 30.03], [4.26, 10.08, 6.77], [2.13, 12.77, 6.94], [0.0, 14.37, 6.69], [2.13, 8.08, 8.23], [2.13, 10.75, 8.69], [4.26, 12.91, 9.29], [4.26, 9.25, 10.33], [2.13, 14.36, 10.85], [2.13, 11.67, 11.34], [0.0, 13.74, 12.89], [2.13, 8.98, 12.89], [0.0, 10.77, 12.89], [2.13, 11.67, 14.44], [2.13, 7.18, 14.96], [0.0, 9.28, 15.46], [0.0, 12.88, 16.54], [2.13, 10.77, 17.04], [2.13, 8.08, 17.56], [0.0, 10.15, 19.11], [2.13, 12.57, 19.11], [0.0, 14.36, 19.11], [2.13, 8.08, 20.66], [2.13, 10.77, 21.18], [0.0, 12.88, 21.68], [0.0, 9.28, 22.75], [2.13, 14.36, 23.25], [2.13, 11.67, 23.78], [4.26, 13.79, 25.29], [2.14, 9.03, 25.32], [0.0, 10.81, 25.38], [2.13, 11.67, 26.87], [2.14, 7.22, 27.34], [0.01, 9.27, 27.92], [0.0, 12.9, 28.85], [2.13, 10.92, 29.94], [2.14, 7.84, 30.08], [4.26, 17.26, 6.77], [2.13, 19.95, 6.94], [0.0, 0.01, 6.69], [2.13, 15.26, 8.23], [2.13, 17.93, 8.69], [4.26, 20.09, 9.29], [4.26, 16.43, 10.33], [2.13, 21.54, 10.85], [2.13, 18.85, 11.34], [0.0, 20.92, 12.89], [2.13, 16.16, 12.89], [0.0, 17.95, 12.89], [2.13, 18.85, 14.44], [2.13, 14.36, 14.96], [0.0, 16.47, 15.46], [0.0, 20.06, 16.54], [2.13, 17.95, 17.04], [2.13, 15.26, 17.56], [0.0, 17.33, 19.11], [2.13, 19.75, 19.11], [0.0, 21.54, 19.11], [2.13, 15.26, 20.66], [2.13, 17.95, 21.18], [0.0, 20.06, 21.68], [0.0, 16.47, 22.75], [2.13, 21.54, 23.25], [2.13, 18.85, 23.78], [4.26, 20.9, 25.27], [2.13, 16.18, 25.32], [0.0, 17.93, 25.36], [2.13, 18.76, 26.85], [2.13, 14.36, 27.36], [0.0, 16.47, 27.99], [0.0, 19.96, 28.78], [2.14, 17.99, 29.65], [2.14, 15.26, 29.91], [2.14, 5.73, 43.71], [2.14, 2.9, 43.71], [0.0, 4.31, 43.39], [0.01, 1.62, 41.73], [2.14, 4.32, 41.55], [0.01, 4.32, 40.11], [2.14, 2.96, 39.33], [2.14, 5.68, 39.34], [0.01, 1.63, 38.6], [0.01, 4.32, 37.05], [2.14, 1.63, 37.05], [0.01, 7.04, 35.61], [2.14, 5.7, 34.98], [2.14, 2.9, 34.86], [0.01, 4.2, 34.14], [0.0, 6.86, 32.56], [2.14, 4.42, 32.95], [2.13, 5.33, 30.83], [2.14, 0.34, 43.71], [2.14, 19.06, 43.71], [0.0, 20.47, 43.39], [0.01, 17.78, 41.73], [2.14, 20.47, 41.55], [0.01, 20.47, 40.11], [2.14, 19.12, 39.33], [2.14, 0.29, 39.34], [0.01, 17.78, 38.6], [0.01, 20.47, 37.05], [2.14, 17.78, 37.05], [0.01, 1.57, 35.19], [2.14, 0.19, 34.84], [2.14, 19.12, 34.58], [0.01, 20.62, 33.86], [0.01, 2.7, 31.51], [2.14, 20.44, 32.3], [0.01, 21.23, 31.41], [2.14, 16.5, 43.71], [2.14, 13.68, 43.71], [0.0, 15.08, 43.39], [0.01, 12.39, 41.73], [2.14, 15.09, 41.55], [0.01, 15.09, 40.11], [2.14, 13.73, 39.33], [2.14, 16.45, 39.34], [0.01, 12.4, 38.6], [0.01, 15.09, 37.05], [2.14, 12.4, 37.05], [0.01, 17.79, 35.35], [2.14, 16.47, 34.68], [2.14, 13.7, 34.74], [0.01, 15.14, 33.93], [0.01, 17.85, 31.98], [2.14, 14.94, 32.53], [0.01, 14.9, 31.26], [2.14, 11.11, 43.71], [2.14, 8.29, 43.71], [0.0, 9.7, 43.39], [0.01, 7.01, 41.73], [2.14, 9.7, 41.55], [0.01, 9.7, 40.11], [2.14, 8.35, 39.33], [2.14, 11.06, 39.34], [0.01, 7.01, 38.6], [0.01, 9.7, 37.05], [2.14, 7.01, 37.05], [0.01, 12.39, 35.5], [2.14, 11.05, 34.68], [2.14, 8.36, 34.79], [0.0, 9.65, 33.96], [0.01, 12.21, 32.38], [2.13, 9.51, 32.41], [0.0, 9.38, 30.9]], "relaxed_positions_A": [[4.26, 2.9, 6.77], [2.13, 5.59, 6.94], [0.0, 7.19, 6.69], [2.13, 0.9, 8.23], [2.13, 3.57, 8.69], [4.26, 5.73, 9.29], [4.26, 2.07, 10.33], [2.13, 7.18, 10.85], [2.13, 4.49, 11.34], [0.0, 6.56, 12.89], [2.13, 1.8, 12.89], [0.0, 3.59, 12.89], [2.13, 4.49, 14.44], [2.13, 0.0, 14.96], [0.0, 2.1, 15.46], [0.0, 5.69, 16.54], [2.13, 3.59, 17.04], [2.13, 0.9, 17.56], [0.0, 2.97, 19.11], [2.13, 5.39, 19.11], [0.0, 7.18, 19.11], [2.13, 0.9, 20.66], [2.13, 3.59, 21.18], [0.0, 5.69, 21.68], [0.0, 2.1, 22.75], [2.13, 7.18, 23.25], [2.13, 4.49, 23.78], [0.0, 6.57, 25.29], [2.13, 1.77, 25.29], [0.0, 3.58, 25.31], [2.13, 4.46, 26.79], [2.13, 21.45, 27.32], [0.0, 1.95, 27.82], [0.0, 5.67, 28.79], [2.13, 3.4, 29.31], [2.14, 0.51, 30.04], [4.26, 10.08, 6.77], [2.13, 12.77, 6.94], [0.0, 14.37, 6.69], [2.13, 8.08, 8.23], [2.13, 10.75, 8.69], [4.26, 12.91, 9.29], [4.26, 9.25, 10.33], [2.13, 14.36, 10.85], [2.13, 11.67, 11.34], [0.0, 13.74, 12.89], [2.13, 8.98, 12.89], [0.0, 10.77, 12.89], [2.13, 11.67, 14.44], [2.13, 7.18, 14.96], [0.0, 9.28, 15.46], [0.0, 12.88, 16.54], [2.13, 10.77, 17.04], [2.13, 8.08, 17.56], [0.0, 10.15, 19.11], [2.13, 12.57, 19.11], [0.0, 14.36, 19.11], [2.13, 8.08, 20.66], [2.13, 10.77, 21.18], [0.0, 12.88, 21.68], [0.0, 9.28, 22.75], [2.13, 14.36, 23.25], [2.13, 11.67, 23.78], [4.26, 13.75, 25.32], [2.13, 9.0, 25.33], [0.0, 10.78, 25.36], [2.13, 11.64, 26.92], [2.13, 7.22, 27.35], [0.0, 9.27, 27.94], [0.0, 12.89, 28.9], [2.13, 10.88, 29.81], [2.14, 7.87, 30.11], [4.26, 17.26, 6.77], [2.13, 19.95, 6.94], [0.0, 0.01, 6.69], [2.13, 15.26, 8.23], [2.13, 17.93, 8.69], [4.26, 20.09, 9.29], [4.26, 16.43, 10.33], [2.13, 21.54, 10.85], [2.13, 18.85, 11.34], [0.0, 20.92, 12.89], [2.13, 16.16, 12.89], [0.0, 17.95, 12.89], [2.13, 18.85, 14.44], [2.13, 14.36, 14.96], [0.0, 16.47, 15.46], [0.0, 20.06, 16.54], [2.13, 17.95, 17.04], [2.13, 15.26, 17.56], [0.0, 17.33, 19.11], [2.13, 19.75, 19.11], [0.0, 21.54, 19.11], [2.13, 15.26, 20.66], [2.13, 17.95, 21.18], [0.0, 20.06, 21.68], [0.0, 16.47, 22.75], [2.13, 21.54, 23.25], [2.13, 18.85, 23.78], [4.26, 20.86, 25.28], [2.13, 16.15, 25.33], [0.0, 17.91, 25.34], [2.13, 18.74, 26.88], [2.13, 14.35, 27.37], [0.0, 16.44, 27.99], [0.0, 19.94, 28.8], [2.13, 17.93, 29.62], [2.13, 15.23, 29.94], [2.13, 5.77, 43.83], [2.13, 2.94, 43.84], [-0.0, 4.35, 43.51], [0.01, 1.66, 41.85], [2.13, 4.35, 41.67], [0.0, 4.35, 40.23], [2.14, 3.0, 39.45], [2.14, 5.72, 39.46], [0.0, 1.66, 38.72], [0.0, 4.36, 37.17], [2.14, 1.66, 37.17], [0.0, 7.07, 35.73], [2.14, 5.77, 35.03], [2.14, 2.9, 34.93], [0.0, 4.16, 34.22], [0.0, 6.86, 32.66], [2.14, 4.44, 33.01], [2.13, 5.33, 30.85], [2.13, 0.38, 43.83], [2.13, 19.1, 43.84], [-0.0, 20.51, 43.51], [0.01, 17.82, 41.85], [2.13, 20.51, 41.67], [0.0, 20.51, 40.23], [2.14, 19.15, 39.45], [2.14, 0.33, 39.46], [0.0, 17.82, 38.72], [0.0, 20.51, 37.17], [2.14, 17.82, 37.17], [0.0, 1.61, 35.34], [2.14, 0.23, 34.97], [2.14, 19.18, 34.64], [0.0, 20.77, 33.93], [0.0, 2.72, 31.52], [2.14, 20.6, 32.43], [0.0, 21.25, 31.43], [2.13, 16.54, 43.83], [2.13, 13.71, 43.84], [-0.0, 15.12, 43.51], [0.01, 12.43, 41.85], [2.13, 15.12, 41.67], [0.0, 15.12, 40.23], [2.14, 13.77, 39.45], [2.14, 16.49, 39.46], [0.0, 12.43, 38.72], [0.0, 15.13, 37.17], [2.14, 12.43, 37.17], [0.0, 17.82, 35.4], [2.14, 16.58, 34.72], [2.14, 13.7, 34.79], [0.0, 15.23, 33.98], [0.0, 17.95, 32.04], [2.14, 15.0, 32.6], [0.0, 14.98, 31.3], [2.13, 11.15, 43.83], [2.13, 8.33, 43.84], [-0.0, 9.74, 43.51], [0.01, 7.05, 41.85], [2.13, 9.74, 41.67], [0.0, 9.74, 40.23], [2.14, 8.38, 39.45], [2.14, 11.1, 39.46], [0.0, 7.05, 38.72], [0.0, 9.74, 37.17], [2.14, 7.05, 37.17], [0.01, 12.44, 35.61], [2.14, 11.07, 34.76], [2.14, 8.37, 34.88], [0.0, 9.65, 34.04], [0.01, 12.28, 32.5], [2.14, 9.53, 32.54], [0.0, 9.38, 30.97]], "largest_force_eV_per_A": 0.037}, "notes_on_the_results": {"warnings": ["The Fermi level has reached r²SCAN's own conduction band, whose carriers hold it back, so the barriers are less sure. The edges are read just behind the relaxed atoms.", "A negative barrier's size isn't reliable, since the edges were corrected after the charge had settled, and the k-mesh misses the band's extremum. It means that there is little or no barrier, and that the other is about the gap.", "The joined cell has rearranged, moving an atom of Zn in LaZn₅ by 2.3 Å, and another search could end elsewhere.", "The crystals have begun to react or mix, and the values include that. These atoms have lost at least half of their shortest bonds to their own crystal, and are bonded to the other: 1 Zn of LaZn₅ (from Zn to As).", "Alone, the slab of LaZn₅ has rearranged, moving an atom of La by 2.2 Å. Its bare levels are that slab's, and the work is measured against it.", "The joined cell is the search's own, and wasn't started again from the lower bare film, so it may not be the lowest. A lower one would have a higher work, and could have another line-up and dipole.", "The comparison with measurements had each search's own bare slabs and joined cell, so it doesn't test a work that is found this way.", "The comparison with measurements had no search of the whole zone, and took every spin–orbit shift from r²SCAN, so it doesn't test how the edges of CaAgAs are found here."]}, "run_times": ["structure search with the learned potential PET-MAD and D3 (180 atoms): 326 s on 16 vCPUs (Intel Xeon).", "r²SCAN+rVV10 potentials and edges of a bulk crystal in our DFT code (9 atoms): 6 s on 16 vCPUs (AMD EPYC).", "HSE06 band edges of a bulk crystal in our DFT code (9 atoms): 12 s on 16 vCPUs (AMD EPYC).", "r²SCAN+rVV10 relaxation of a slab in our DFT code, 7 runs (72 to 180 atoms): 134 to 1,296 s each on 16 vCPUs (AMD EPYC, Intel Xeon).", "r²SCAN+rVV10 single point of a slab in our DFT code, 3 runs (180 atoms): 309 to 417 s each on 60 vCPUs (AMD EPYC, Intel Xeon).", "r²SCAN+rVV10 single point of a slab in our DFT code, 4 runs (72 to 108 atoms): 76 to 287 s each on 16 vCPUs (AMD EPYC).", "r²SCAN+rVV10 relaxation of the film that starts from the table's slab in our DFT code (72 atoms): 180 s on 16 vCPUs (Intel Xeon).", "r²SCAN+rVV10 single point of the film that starts from the table's slab in our DFT code (72 atoms): 76 s on 16 vCPUs (Intel Xeon).", "HSE06 band edges of CaAgAs, at listed points and over the zone, in our DFT code (9 atoms): 65 s on 16 vCPUs (Intel Xeon).", "HSE06 band edges of CaAgAs over the zone, without and with spin–orbit coupling, each started from r²SCAN, in our DFT code (9 atoms): 1,268 s on 16 vCPUs (Intel Xeon)."]}